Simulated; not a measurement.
{"formula": "Fr3AuSn4", "space_group": "Pmmn", "property": "orbital make-up of the electronic states", "method": {"name": "r²SCAN, with Löwdin's projections of the states", "program": "our DFT code", "known_error": "In our tests on 61 crystals, our DFT code and VASP agreed within 0.05 eV on a centre and 1 point on a share nine times in ten, but another choice of orbitals often changes a share by 10 to 60% of itself, and typically moves a centre by 0.1 eV, or by 0.3 for an early metal's d and 0.7 for a metal's p."}, "notes": ["Our DFT code projects the states on free atoms' orbitals, made orthogonal by Löwdin's method, and our own script averages over energy, so counts and shares are approximate.", "A shell's centre is the mean energy of the middle 80% of its filled states, over all its element's atoms, and its marks are the means around their 10% and 90% points. Its count includes its share of the bonds, so a formally empty shell has one too.", "Energies are from the valence-band top, and states are counted down to −12 eV, or −17 for Sn 5s and Sn 5p. A shell may have gaps between its marks, so its centre is a mean and needn't be a level. Weight in a distant band can pull a mark far out, and the centre too.", "The shares of the highest filled and the lowest empty state are means over any states that are degenerate with them. Those within 0.3 eV can differ, since a flatter band nearby can outweigh that state.", "The rest of the states lies in shells that aren't named, such as most elements' outer s, or in no orbital, as between the atoms. Most metals' empty p shells aren't projected on, so their neighbours' counts and shares take in part of that weight.", "These states are calculated without spin–orbit coupling, which would split Au 5d and Sn 5p.", "The remaining notes are on the crystal's structure and ground state.", "Nearly all the compounds of Fr from which the hull is built are copies of like elements' compounds, so a missing competing phase is likelier than usual.", "In an intermetallic compound, boride, carbide or silicide of a transition metal, the gap in r²SCAN can be too wide as well as too narrow."], "structure": {"origin_choice": 2, "cell": {"a": 7.718, "b": 14.175, "c": 6.68}, "sites": [["Fr", "2a", 0.25, 0.25, 0.0546], ["Fr", "4e", 0.25, 0.0109, 0.6626], ["Au", "2b", 0.25, 0.75, 0.8093], ["Sn", "4e", 0.25, 0.6412, 0.1611], ["Sn", "4f", 0.5501, 0.25, 0.5436]], "relaxed_in": "r²SCAN", "starting_structure": "a guess, made by putting other elements into another crystal's structure, with its cell estimated from like compounds, by learned potentials and a fit to DFT's volumes"}, "values": {"filled_shells": {"Au 5d": {"electrons_per_atom": 9.7, "centre_eV": -3.78, "lower_mark_eV": -4.8, "upper_mark_eV": -3.3}, "Sn 5s": {"electrons_per_atom": 1.6, "centre_eV": -6.08, "lower_mark_eV": -9.5, "upper_mark_eV": -2.1}, "Sn 5p": {"electrons_per_atom": 2.9, "centre_eV": -1.53, "lower_mark_eV": -6.4, "upper_mark_eV": -0.2}}, "shares_within_0.3_eV_of_the_valence_band_top_percent": {"Sn 5p": 86, "Au 5d": 5, "Sn 5s": 3, "the rest": 6}, "shares_within_0.3_eV_of_the_conduction_band_bottom_percent": {"Sn 5p": 64, "Sn 5s": 2, "Au 5d": 1, "the rest": 32}, "shares_of_the_highest_filled_state_percent": {"Sn 5p": 92, "Au 5d": 2, "Sn 5s": 1, "the rest": 5}, "shares_of_the_lowest_empty_state_percent": {"Sn 5p": 65, "Au 5d": 2, "Sn 5s": 1, "the rest": 32}}, "ground_state": {"method": "r²SCAN", "program": "our DFT code", "energy_above_hull_meV_per_atom": 0, "magnetic_order": "none"}, "run_times": {"this_property": ["Our DFT code, r²SCAN single point with density of states (16 atoms, 48 k-points, 252-point k-mesh for the density of states): 1.8 min on 16 vCPUs (Intel Xeon)."]}}